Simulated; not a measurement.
{"property": "local vibrational modes of a defect", "host": "wurtzite ZnO", "formula": "ZnO", "defect": "Al on a site of Zn paired with Sn on a site of Zn", "symbol": "Al_Zn–Sn_Zn", "charge": "+1", "space_group_of_the_host": "P6_3mc", "series": ["Local modes of Al on a site of Zn paired with another defect, in wurtzite ZnO", "Local modes of Al_Zn–Sn_Zn in wurtzite ZnO, by charge", "Local modes of Al_Zn–Sn_Zn(+1) across hosts"], "method": "Every value is calculated by DFT, and not measured, in the plane-wave PAW program VASP 6.6.1, and is in the meta-GGA r²SCAN unless it's under another method's name. The cell has 72 sites, on the lattice of r²SCAN in our DFT code, with one mean-value k-point, a cutoff of 500 eV and the PAW files Al, O_GW_new, Sn_d and Zn_GW. Its charge has a uniform background, and its forces no correction for that. Each run began with a rough one in PBEsol, from neutral atoms, whose mismatch in charge can set off a BRMIX warning there. The form and spin that it starts from were the lowest at this charge in HSE06, in a search of many sites, shapes and spins in our DFT code, on an earlier build, in which this charge is stable for some Fermi levels. That leaves out states whose carrier spreads into the host's bands. Such a search misses a lower form in about 4% of cases. r²SCAN relaxed that start, and moved the light atom (Al#1) by ±0.02 Å along three axes. The other force constants began as the perfect supercell's in r²SCAN, with guessed springs for new bonds. Those that a local mode needs were then calculated, by further moves along it, until at least 95% of it lay along calculated moves. That analysis is by our own code. To compare methods, the screened hybrid HSE06 and the GGAs PBEsol and RPBE were each set to relax the defect in that cell, and to move it there along the highest of those modes, up to three (only the highest of a degenerate set), allowing for a small change in their shape. All keep that one lattice. Each method's own would change its values. There is no dispersion term, spin–orbit coupling, temperature or zero-point expansion of the lattice.", "lab_check": "For modes of heavier atoms, r²SCAN passed a check against 45 measured lines in semiconductors, with none in an oxide. It found no mode for one. Its harmonic values of the rest were 2.0% off on average and 9% at worst, and its changes between defects in one host were 8% off, with the right sign in 269 of the 270 that were over 3%. HSE06 was about 2% off, and PBEsol and RPBE 3 to 4% too low. Over both H and heavier atoms, 45 isotope shifts were 4.6% off. Most of the measured lines were read in abstracts, reviews and tables, and no mode in a gap of the host's bands was among them.", "known_error": "In 95 defects in oxides, nitrides and other crystals with wide gaps, a cell of about twice this size changed local modes by 0.5% on average and 2.6% at most, but for one that relaxed otherwise. A 2×2×2 k-mesh changed those of about 120 defects by 0.2% on average and 3% at most. Harder PAW files at 950 eV changed 115 defects' modes by 0.5% on average and 7% at most. Moving every atom changed three defects' by at most 0.2%. A mode near a band's edge can count as local in one cell and not in another, and one can be missed if it's weakly localised, above all in a gap, or if it lies mostly on a displaced neighbour. Under 1,000 cm⁻¹ HSE06's values, which come from its forces, are now and then rough. ", "definitions": "A local mode here lies outside the perfect crystal's phonon bands (over 1% above their top, or in a gap and 2.5% clear of them), and has at least 30% of its kinetic energy on the light atoms and their neighbours. The defect's other atoms may have modes of their own, which are given apart, and only where they were calculated and lie over 2% above the bands. The point group is that of the atoms within about 3 Å of the defect, to 0.05 Å. Modes that it makes degenerate are given as one, at their mean, since the cell's shape and its k-points can split them, and can lower the point group too. Wavenumbers are harmonic unless they're called anharmonic, and are for each element's commonest isotope. Whether a mode shows in infrared absorption or Raman scattering isn't calculated. A light atom's force constants and own wavenumbers are with every other atom held, along its three principal axes, and aren't lines of a spectrum. Its quartiles are those of the wavenumbers among which its kinetic energy along that axis is shared once all atoms move. Inside the host's bands these are rough, since they rest mostly on the perfect crystal's force constants, and are no sharp lines. A small v is a vacancy.", "notes": ["In the search r²SCAN preferred a somewhat different structure, so in r²SCAN this one may be metastable."], "structure_in_r²SCAN": {"shape": "One Sn lies on a 4-fold site of Zn, with 4 O at 2.11 to 2.35 Å. One Al lies on a 4-fold site of Zn, with 4 O at 1.76 to 1.79 Å. Those two atoms are 3.41 Å apart.", "point_group": "Cs", "atoms_Å": {"Al#1": "0.000 0.000 0.000", "O#2": "0.219 0.129 1.743", "O#3": "1.437 -0.917 -0.523", "O#4": "-0.067 1.705 -0.525", "O#5": "-1.506 -0.878 -0.427", "Sn#6": "-1.548 -0.899 2.902", "Zn#7": "1.581 -0.952 2.745", "Zn#8": "-1.676 2.732 0.157", "O#9": "-1.809 -1.054 5.065", "Zn#10": "1.534 -2.834 0.152"}, "largest_force_left_eV/Å": 0.01}, "electrons_in_r²SCAN": {"net_spin_μB": 0, "least_gap_within_one_spin_at_the_k_point_eV": 1.35, "energies_of_other_net_spins_above_it_unrelaxed_eV": {"2 μB": 1.33}}, "top_of_the_host's_phonon_bands_in_r²SCAN": "584 cm⁻¹, from the force constants of a perfect cell of 140 sites. Those lack the long-range field of the longest longitudinal optical waves, which may lie higher, or in a gap. Without that field a gap among the optical bands can also close, and a mode in it then isn't listed.", "local_modes": [{"r²SCAN_wavenumber_cm⁻¹": 729, "degeneracy": 1, "lies": "25% above the host's phonon bands", "motion": "It mainly stretches O#2–Al#1.", "shares_of_its_kinetic_energy": {"O#2": 0.63, "Al#1": 0.3}, "moves_for_a_longest_of_1": {"Al#1": "-0.19 -0.12 -0.48", "O#2": "0.19 0.11 0.98", "O#3": "0.12 -0.07 -0.05", "O#4": "0.00 0.15 -0.06", "O#5": "0.13 0.07 0.04"}, "changes_of_bonds_with_those_moves": {"Al#1–O#2": 1.51, "Al#1–O#3": 0.1, "Al#1–O#4": 0.13, "Al#1–O#5": -0.48}, "direction_of_Al#1's_move": "25° from the c axis", "isotopes_in_r²SCAN": [{"change": "¹⁸O in place of ¹⁶O at O#2", "wavenumber_cm⁻¹": 706, "shift_cm⁻¹": -22.6}], "by_method_cm⁻¹": {"r²SCAN": 729, "HSE06": 748, "PBEsol": 655, "RPBE": 715}, "methods'_range_as_%_of_their_mean": 13.1}, {"r²SCAN_wavenumber_cm⁻¹": 717, "degeneracy": 1, "lies": "23% above the host's phonon bands", "shares_of_its_kinetic_energy": {"Al#1": 0.41, "O#3": 0.3, "O#4": 0.25}, "moves_for_a_longest_of_1": {"Al#1": "-0.47 0.76 0.02", "O#3": "0.77 -0.54 -0.33", "O#4": "0.08 -0.85 0.30", "O#5": "0.04 -0.04 0.00"}, "changes_of_bonds_with_those_moves": {"Al#1–O#3": 1.77, "Al#1–O#4": -1.63}, "direction_of_Al#1's_move": "89° from the c axis", "by_method_cm⁻¹": {"r²SCAN": 717, "HSE06": 720, "PBEsol": 694, "RPBE": 718}, "methods'_range_as_%_of_their_mean": 3.6}, {"r²SCAN_wavenumber_cm⁻¹": 691, "degeneracy": 1, "lies": "18% above the host's phonon bands", "shares_of_its_kinetic_energy": {"Al#1": 0.37, "O#5": 0.28, "O#4": 0.14, "O#3": 0.11, "O#2": 0.05}, "moves_for_a_longest_of_1": {"Al#1": "0.70 0.45 -0.34", "O#2": "0.07 0.04 0.40", "O#3": "-0.51 0.29 0.23", "O#4": "-0.01 -0.66 0.26", "O#5": "-0.85 -0.49 -0.18"}, "changes_of_bonds_with_those_moves": {"Al#1–O#2": 0.63, "Al#1–O#3": -1.06, "Al#1–O#4": -1.21, "Al#1–O#5": 1.72}, "direction_of_Al#1's_move": "68° from the c axis", "by_method_cm⁻¹": {"r²SCAN": 691, "HSE06": 690, "PBEsol": 674, "RPBE": 694}, "methods'_range_as_%_of_their_mean": 2.9}, {"r²SCAN_wavenumber_cm⁻¹": 660, "degeneracy": 1, "lies": "13% above the host's phonon bands", "motion": "It's mostly a motion of other atoms, with under a tenth of its kinetic energy on Al#1.", "shares_of_its_kinetic_energy": {"O#5": 0.36, "O#4": 0.26, "O#3": 0.23, "Al#1": 0.08, "O#2": 0.02}, "moves_for_a_longest_of_1": {"Al#1": "0.12 0.05 0.34", "O#2": "-0.05 -0.03 0.25", "O#3": "0.62 -0.41 -0.31", "O#4": "-0.05 0.78 -0.33", "O#5": "-0.85 -0.49 -0.21"}, "changes_of_bonds_with_those_moves": {"Al#1–O#2": -0.12, "Al#1–O#3": 0.83, "Al#1–O#4": 0.9, "Al#1–O#5": 1.21}}, {"r²SCAN_wavenumber_cm⁻¹": 329, "degeneracy": 1, "lies": "in the gap between the host's phonon bands, from 269 to 379 cm⁻¹", "shares_of_its_kinetic_energy": {"Al#1": 0.2, "O#9": 0.14, "O#5": 0.12, "O#2": 0.1, "O#4": 0.09, "O#3": 0.08}, "moves_for_a_longest_of_1": {"Al#1": "0.77 0.41 0.29", "O#2": "-0.58 -0.38 0.49", "O#3": "0.65 0.37 0.17", "O#4": "0.69 0.35 0.23", "O#5": "0.81 0.45 -0.18", "Sn#6": "0.04 0.02 0.10", "Zn#7": "-0.06 0.07 -0.10", "O#9": "-0.24 -0.17 -0.96"}}, {"r²SCAN_wavenumber_cm⁻¹": 309, "degeneracy": 1, "lies": "in the gap between the host's phonon bands, from 269 to 379 cm⁻¹", "shares_of_its_kinetic_energy": {"Al#1": 0.29, "O#3": 0.13, "O#4": 0.12, "O#5": 0.07, "Zn#10": 0.07, "Zn#8": 0.06, "O#2": 0.04, "Zn#7": 0.02}, "moves_for_a_longest_of_1": {"Al#1": "0.51 -0.86 -0.05", "O#2": "0.26 -0.42 -0.05", "O#3": "0.58 -0.64 -0.07", "O#4": "0.24 -0.78 0.04", "O#5": "0.32 -0.54 -0.04", "Zn#7": "-0.12 0.08 -0.09", "Zn#8": "-0.20 0.22 0.07", "O#9": "0.04 -0.03 0.08", "Zn#10": "-0.08 0.29 -0.07"}, "direction_of_Al#1's_move": "87° from the c axis"}, {"r²SCAN_wavenumber_cm⁻¹": 309, "degeneracy": 1, "lies": "in the gap between the host's phonon bands, from 269 to 379 cm⁻¹", "shares_of_its_kinetic_energy": {"Al#1": 0.26, "O#5": 0.18, "O#2": 0.09, "Zn#7": 0.06, "O#4": 0.05, "O#3": 0.04, "O#9": 0.03}, "moves_for_a_longest_of_1": {"Al#1": "0.25 0.21 -0.85", "O#2": "-0.01 0.03 -0.70", "O#3": "0.34 0.02 -0.33", "O#4": "0.17 0.37 -0.32", "O#5": "0.22 0.16 -0.96", "Sn#6": "-0.10 -0.05 0.02", "Zn#7": "0.18 -0.15 0.17", "O#9": "0.09 0.05 0.36"}, "changes_of_bonds_with_those_moves": {"Al#1–O#2": 0.1}, "direction_of_Al#1's_move": "21° from the c axis", "isotopes_in_r²SCAN": [{"change": "¹⁸O in place of ¹⁶O at O#5", "wavenumber_cm⁻¹": 305, "shift_cm⁻¹": -3.6}]}], "light_atoms_in_r²SCAN": [{"atom": "Al#1", "neighbours_Å": {"O#2": 1.762, "O#3": 1.783, "O#4": 1.785, "O#5": 1.795}, "principal_axes": [{"axis": "-0.50 0.86 0.05", "force_constant_eV/Å²": 26.9, "own_wavenumber_cm⁻¹": 521, "quartiles_cm⁻¹": [310, 440, 720]}, {"axis": "-0.61 -0.32 -0.72", "force_constant_eV/Å²": 25.8, "own_wavenumber_cm⁻¹": 510, "quartiles_cm⁻¹": [300, 400, 730]}, {"axis": "0.61 0.39 -0.69", "force_constant_eV/Å²": 24.0, "own_wavenumber_cm⁻¹": 492, "quartiles_cm⁻¹": [310, 380, 690]}]}], "bonds_by_method_Å": {"mean from Al#1 to O#2, O#3, O#4 and O#5": {"r²SCAN": 1.781, "HSE06": 1.778, "PBEsol": 1.796, "RPBE": 1.782}}, "host_crystal": {"primitive_cell_Å": ["3.2354 0.0000 0.0000", "-1.6177 2.8020 0.0000", "0.0000 0.0000 5.2115"], "supercell_matrices": {"72 sites": [[-1, -3, -1], [1, 3, -1], [3, 0, -1]]}}, "run_times": ["r²SCAN relaxation, force constants and local modes, in VASP, in the small cell (72 atoms): 9,045 s on 16 vCPUs (AMD EPYC).", "HSE06 relaxation and displacements, in VASP, in the small cell (72 atoms): 4,457 s on 32 vCPUs (AMD EPYC).", "PBEsol relaxation and displacements, in VASP, in the small cell (72 atoms): 809 s on 16 vCPUs (Intel Xeon).", "RPBE relaxation and displacements, in VASP, in the small cell (72 atoms): 900 s on 16 vCPUs (AMD EPYC).", "r²SCAN single point at another spin, in VASP, in the small cell (72 atoms): 329 s on 16 vCPUs (AMD EPYC)."]}